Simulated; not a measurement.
{"formula": "Cs2KCmCl6", "space_group": "Fm-3m", "property": "magnetic ground state among collinear orders", "method": {"name": "r²SCAN+rVV10", "program": "dft", "known_error": "On compounds of Ce, Yb and the actinides in our tests, it told rightly whether a magnet has a net moment or is an antiferromagnet in 29 of 41, and gave moments to 30 of 43 that have no magnetic order."}, "notes": ["The moments are spins alone, and a site's is that within a sphere whose radius is about 0.4 of its atom's shortest bond.", "The values with spin–orbit coupling rest on a further run, with no atom moved and the spins started along c. All the others leave it out.", "Nearly all the compounds of Cm from which the hull is built are copies of like elements' compounds, so a missing competing phase is likelier than usual.", "The gap of a halide in r²SCAN+rVV10 is typically 25 to 35% too narrow, by our tests.", "With spin–orbit coupling a gap in r²SCAN+rVV10 is usually too narrow, so it needn't be nearer the real one than the gap without."], "caution": "Some of these results are doubtful; see the notes after them.", "structure": {"cell": {"a": 11.2}, "sites": [["Cs", "8c", 0.25, 0.25, 0.25], ["K", "4a", 0, 0, 0], ["Cm", "4b", 0.5, 0.5, 0.5], ["Cl", "24e", 0.2609, 0, 0]], "relaxed_in": "r²SCAN+rVV10", "starting_structure": "a guess, made by putting other elements into another crystal's structure, with its cell estimated from like compounds, by learned potentials and a fit to DFT's volumes"}, "values": {"magnetic_order": "ferromagnetic", "kind_of_order_is_decided_in_this_method": false, "net_moment_μB_per_formula_unit": 7.0, "magnetisation_T": 0.23, "site_moments_μB": {"Cm": 6.65}, "with_spin_orbit": {"sizes_of_spin_moments_μB": {"Cm": 6.48}, "net_spin_moment_μB_per_formula_unit": 6.83}, "without_it_on_the_same_k_points": {"sizes_of_spin_moments_μB": {"Cm": 6.65}, "net_spin_moment_μB_per_formula_unit": 7.0}, "list_of_orders": [{"order": "spins opposed in half of the Cm–Cm pairs at 7.92 Å", "energy_meV_per_magnetic_atom": -0.1}, {"order": "spins opposed in 2/3 of the Cm–Cm pairs at 7.92 Å", "energy_meV_per_magnetic_atom": 0.0}, {"order": "parallel spins", "energy_meV_per_magnetic_atom": 0}]}, "ground_state": {"method": "r²SCAN+rVV10", "program": "dft", "energy_above_hull_meV_per_atom": 25}, "notes_on_the_results": {"notes": ["By their coarse meshes of k-points, the list's energies can be several meV off.", "The magnetic order is undecided, since the lowest states are too close to rank with confidence. One of them has opposed spins and no net moment, and the values are for another. The spins lie 7.9 Å or more apart and hardly couple, so they would be paramagnetic at all but the lowest temperatures.", "This is the lowest state found from three collinear starts. The list's distances and energies, per Cm, are from rougher runs with fewer k-points, on the structure relaxed from parallel spins. With the full k-points, and relaxed only where that promised a gain, the best other state lies within 0.1 meV per Cm of it. The gap depends on the order: in r²SCAN+rVV10 and on the same k-points, another state, with opposed spins and no net moment, has a gap that is 0.06 eV wider."]}}